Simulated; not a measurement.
{"material": "amorphous Si₆₈Al₃₂ oxynitride with 32% N", "family": "silicate, aluminate and oxynitride glasses", "design": {"Al": 32, "Mg": 0, "Sr": 0, "La": 0, "Y": 0, "Sc": 0, "Ta": 0, "Ti": 0, "nitrogen": 32}, "nominal_atomic_percent": {"Si": 26.29, "Al": 12.37, "O": 41.71, "N": 19.63}, "method": "One small cell of this glass, which a learned potential quenched from the melt. r²SCAN in the DFT code relaxed the atoms without spin, in a cell whose volume the potential had set, and HSE06 was run on the result. A gap lies between a cell's highest filled and lowest empty levels at Γ, so tail and defect states count. The formation energy is from the elements' crystals and O₂ and N₂ molecules, with no correction. The quench is many orders of magnitude faster than any real melt's, and the glass has no hydrogen or pores, so a deposited film may be denser or lighter. This composition may crystallise, unmix or lose nitrogen when it is really melted.", "check_against_measurements": "None of these values has been checked against measurements.", "atoms_in_the_cell": {"Al": 10, "N": 16, "O": 33, "Si": 21}, "shows_crystalline_order": false, "formation_energy_ev_per_atom": -2.293, "r2scan_gap_ev": 4.027, "hse06_gap_ev": 5.007, "relaxation": {"converged": true, "steps": 5, "energy_change_ev": -0.085, "largest_force_left_ev_per_angstrom": 0.045}, "structure_from_the_learned_potential": {"cubic_cell_side_angstrom": 9.976, "positions_angstrom": {"Al": [[4.334, 5.758, 7.549], [9.277, 5.33, 3.42], [7.167, 9.56, 2.457], [8.712, 7.074, 1.462], [2.107, 4.215, 2.086], [1.228, 8.067, 2.545], [4.498, 8.767, 6.226], [5.586, 0.946, 9.879], [6.367, 1.636, 6.995], [7.47, 7.711, 4.415]], "N": [[8.736, 0.599, 2.536], [8.107, 9.435, 4.788], [7.973, 0.882, 7.358], [3.024, 8.395, 2.112], [8.21, 7.97, 6.939], [6.155, 4.615, 0.391], [2.233, 9.282, 9.236], [0.938, 9.256, 3.986], [3.955, 4.281, 8.681], [7.711, 6.95, 9.862], [9.288, 5.831, 7.454], [9.623, 0.74, 9.739], [4.632, 7.137, 0.286], [2.859, 9.769, 6.518], [6.202, 3.085, 2.872], [4.719, 2.288, 0.758]], "O": [[5.929, 9.85, 6.475], [5.976, 6.007, 8.099], [0.648, 4.015, 3.301], [8.419, 3.76, 4.32], [0.455, 3.977, 5.89], [1.889, 3.418, 0.554], [4.677, 6.37, 3.084], [1.488, 4.451, 8.173], [4.842, 9.616, 9.099], [0.158, 8.528, 1.205], [3.519, 8.656, 4.592], [6.363, 5.137, 4.622], [4.059, 5.696, 5.802], [9.918, 8.002, 8.817], [3.456, 3.554, 2.941], [0.008, 1.617, 4.712], [5.556, 9.255, 2.943], [7.644, 7.848, 2.639], [1.041, 7.617, 5.979], [3.88, 1.068, 3.077], [8.81, 6.493, 4.781], [9.279, 3.039, 8.096], [0.645, 0.727, 7.392], [3.964, 7.61, 7.679], [2.658, 1.973, 8.384], [8.148, 2.797, 0.925], [2.518, 5.871, 1.716], [5.881, 2.257, 8.578], [6.285, 2.683, 5.649], [7.038, 0.389, 0.763], [5.814, 7.547, 5.163], [8.077, 5.177, 2.128], [0.132, 6.607, 2.558]], "Si": [[6.123, 6.235, 9.698], [7.651, 9.499, 6.438], [4.532, 2.481, 2.44], [9.467, 0.215, 4.002], [9.504, 7.007, 6.203], [1.923, 8.925, 5.352], [6.732, 3.58, 4.418], [2.475, 3.491, 9.024], [0.074, 4.322, 7.452], [2.193, 0.486, 7.894], [8.537, 1.214, 1.009], [3.776, 6.878, 1.796], [8.596, 7.125, 8.428], [7.141, 3.918, 1.596], [3.827, 8.375, 9.198], [0.562, 9.178, 9.735], [9.961, 3.182, 4.595], [9.349, 1.392, 8.147], [5.079, 6.134, 4.646], [5.143, 3.478, 9.561], [3.974, 9.404, 3.101]]}}, "structure_relaxed_by_dft": {"cubic_cell_side_angstrom": 9.976, "positions_angstrom": {"Al": [[4.343, 5.747, 7.544], [9.283, 5.324, 3.412], [7.151, 9.565, 2.434], [8.718, 7.078, 1.455], [2.133, 4.209, 2.09], [1.22, 8.087, 2.531], [4.486, 8.781, 6.246], [5.573, 0.945, 9.877], [6.365, 1.648, 6.998], [7.473, 7.719, 4.413]], "N": [[8.72, 0.593, 2.536], [8.12, 9.432, 4.8], [7.979, 0.897, 7.347], [3.015, 8.398, 2.114], [8.191, 7.965, 6.942], [6.156, 4.604, 0.39], [2.229, 9.271, 9.226], [0.954, 9.287, 3.966], [3.948, 4.29, 8.707], [7.714, 6.932, 9.862], [9.298, 5.832, 7.435], [9.618, 0.728, 9.724], [4.622, 7.115, 0.277], [2.871, 9.811, 6.51], [6.211, 3.067, 2.875], [4.714, 2.278, 0.778]], "O": [[5.937, 9.85, 6.477], [5.988, 6.007, 8.089], [0.651, 4.022, 3.322], [8.428, 3.774, 4.344], [0.491, 3.96, 5.905], [1.891, 3.404, 0.574], [4.66, 6.371, 3.088], [1.49, 4.489, 8.208], [4.84, 9.608, 9.098], [0.151, 8.523, 1.186], [3.517, 8.64, 4.602], [6.35, 5.135, 4.623], [4.057, 5.704, 5.796], [9.915, 7.999, 8.798], [3.485, 3.575, 2.952], [9.965, 1.618, 4.727], [5.544, 9.251, 2.919], [7.65, 7.851, 2.636], [1.029, 7.662, 5.988], [3.872, 1.072, 3.107], [8.823, 6.506, 4.769], [9.322, 3.033, 8.094], [0.634, 0.674, 7.384], [3.979, 7.612, 7.677], [2.602, 1.98, 8.403], [8.159, 2.789, 0.919], [2.52, 5.857, 1.691], [5.86, 2.249, 8.581], [6.276, 2.682, 5.64], [7.036, 0.391, 0.754], [5.826, 7.541, 5.159], [8.078, 5.156, 2.128], [0.135, 6.6, 2.539]], "Si": [[6.12, 6.219, 9.685], [7.656, 9.502, 6.443], [4.536, 2.474, 2.463], [9.467, 0.217, 3.994], [9.501, 7.028, 6.199], [1.931, 8.958, 5.344], [6.734, 3.581, 4.418], [2.466, 3.497, 9.046], [0.098, 4.327, 7.459], [2.188, 0.49, 7.902], [8.538, 1.204, 0.998], [3.761, 6.876, 1.792], [8.592, 7.119, 8.425], [7.138, 3.895, 1.592], [3.826, 8.364, 9.198], [0.559, 9.169, 9.718], [9.965, 3.182, 4.606], [9.363, 1.395, 8.134], [5.076, 6.142, 4.64], [5.129, 3.469, 9.582], [3.966, 9.413, 3.109]]}}, "run_times": ["a learned potential's quench at 7 K/ps in LAMMPS, 4 melts to a run, 4 runs (398 to 401 atoms): 5,588 to 5,755 s each on 4 vCPUs (AMD EPYC).", "a learned potential's quench of 6 small cells in LAMMPS (80 atoms): 252 s on 4 vCPUs (AMD EPYC).", "r²SCAN relaxation, 6 runs (80 to 83 atoms): 16 to 47 s each on 16 vCPUs (AMD EPYC).", "r²SCAN single point, 6 runs (80 to 83 atoms): 5 to 15 s each on 16 vCPUs (AMD EPYC, Intel Xeon).", "HSE06 single point, 6 runs (80 to 83 atoms): 12 to 42 s each on 16 vCPUs (AMD EPYC, Intel Xeon)."]}